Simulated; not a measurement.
{"formula": "Ba2VS3F2", "space_group": "Pnma", "property": "orbital make-up of the electronic states", "method": {"name": "r²SCAN, with Löwdin's projections of the states", "program": "our DFT code", "known_error": "In our tests on 61 crystals, our DFT code and VASP agreed within 0.05 eV on a centre and 1 point on a share nine times in ten, but another choice of orbitals often changes a share by 10 to 60% of itself, and typically moves a centre by 0.1 eV, or by 0.3 for an early metal's d and 0.7 for a metal's p."}, "notes": ["Our DFT code projects the states on free atoms' orbitals, made orthogonal by Löwdin's method, and our own script averages over energy, so counts and shares are approximate.", "A shell's centre is the mean energy of the middle 80% of its filled states, over all its element's atoms, and its marks are the means around their 10% and 90% points. Its count includes its share of the bonds, so a formally empty shell has one too.", "What a shell has below the lowest energy that is counted, as in the 2s bands of N, O and F, is left out, so its count can be short.", "Energies are from the valence-band top, and states are counted down to −12 eV, or −17 for Ba 5p. A shell may have gaps between its marks, so its centre is a mean and needn't be a level. Weight in a distant band can pull a mark far out, and the centre too.", "The shares of the highest filled and the lowest empty state are means over any states that are degenerate with them. Those within 0.3 eV can differ, since a flatter band nearby can outweigh that state.", "The rest of the states lies in shells that aren't named, such as most elements' outer s, or in no orbital, as between the atoms. Most metals' empty p shells aren't projected on, so their neighbours' counts and shares take in part of that weight.", "The empty d shell of Ba is projected on for the shares, and not for the counts.", "The d shell of Ba is wide enough to take in part of the neighbours' states, so its weight in the filled states can be too high.", "These states are calculated without spin–orbit coupling, which would split Ba 5p.", "The remaining notes are on the crystal's structure and ground state.", "r²SCAN can choose the wrong magnetic order, or give one to a crystal that really has none."], "caution": "The crystal's structure or ground state is in some doubt; see the notes after the results.", "values": {"filled_shells": {"Ba 5p": {"electrons_per_atom": 6.0, "centre_eV": -12.13, "lower_mark_eV": -12.8, "upper_mark_eV": -11.1}, "V 3d": {"electrons_per_atom": 3.5, "centre_eV": -2.37, "lower_mark_eV": -3.8, "upper_mark_eV": -0.1}, "S 3p": {"electrons_per_atom": 4.8, "centre_eV": -2.47, "lower_mark_eV": -3.7, "upper_mark_eV": -1.3}, "F 2p": {"electrons_per_atom": 5.7, "centre_eV": -4.6, "lower_mark_eV": -4.9, "upper_mark_eV": -4.2}}, "shares_within_0.3_eV_of_the_valence_band_top_percent": {"V 3d": 73, "S 3p": 21, "Ba 5d": 2, "the rest": 4}, "shares_within_0.3_eV_of_the_conduction_band_bottom_percent": {"V 3d": 68, "S 3p": 24, "Ba 5d": 5, "the rest": 4}, "shares_of_the_highest_filled_state_percent": {"V 3d": 73, "S 3p": 20, "Ba 5d": 3, "the rest": 4}, "shares_of_the_lowest_empty_state_percent": {"V 3d": 68, "S 3p": 24, "Ba 5d": 4, "the rest": 4}, "other_spins_edge_below_the_valence_band_top_eV": 1.19, "other_spins_edge_above_the_conduction_band_bottom_eV": 0.66, "top_and_bottom_have_opposite_spins": false}, "structure": {"cell": {"a": 6.168, "b": 18.707, "c": 6.394}, "sites": [["Ba", "8d", 0.2489, 0.0784, 0.0027], ["V", "4c", 0.3369, 0.25, 0.4053], ["S", "4c", 0.2089, 0.25, 0.0739], ["S", "8d", 0.2494, 0.1446, 0.5198], ["F", "8d", -0.0002, 0.4999, 0.749]], "relaxed_in": "r²SCAN", "starting_structure": "a guess, made by putting other elements into another crystal's structure, and relaxing or resizing it with learned potentials"}, "ground_state": {"method": "r²SCAN", "program": "our DFT code", "energy_above_hull_meV_per_atom": 0, "magnetic_order": "ferromagnetic", "kind_of_order_is_decided_in_this_method": false}, "notes_on_the_results": {"notes": ["The highest energy at which Ba 5p holds most of the states is −11.64 eV, with no empty range between that and the next filled states.", "The remaining notes are on the crystal's structure and ground state.", "The magnetic order is undecided, since the lowest states are too close to rank with confidence.", "Without a U, the gap in r²SCAN of a compound with moments on an open d shell can be several times too narrow."]}, "run_times": {"this_property": ["Our DFT code, r²SCAN single point with density of states, 2 runs (32 atoms, 75 k-points, 243-point k-mesh for the density of states, spin-polarised): 2.0 to 3.0 min each on 16 vCPUs (AMD EPYC).", "Of these, the runs added for the analysis of the shells (methods run: r²SCAN) used 48 vCPU-minutes.", "Of these, the runs added for the analysis of the band edges (methods run: r²SCAN) used 33 vCPU-minutes.", "A calculation may also rest on runs that weren't added for it."]}}